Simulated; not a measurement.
{"material": "I4/mmm TiAl₃(112) on Cc Ga₂S₃(010)", "family": "metals on semiconductors and insulators", "design": {"substrate": "Ga2S3", "film": "TiAl3", "fit": 1}, "method": "One abrupt interface between two stoichiometric slabs in vacuum, at 0 K, with the film strained to the substrate. Indices are on the axes of each space group's standard setting. Each crystal was relaxed beforehand in r²SCAN+rVV10 in VASP. The learned potential PET-MAD ranked its faces and endings, and with D3 chose the arrangement, and but for magnetic metals and some other magnets set the film's thinning and inner displacements and each slab's far face, which DFT holds as they are. r²SCAN+rVV10 in our DFT code (PAW, 480 eV, dipole correction) relaxed up to 6 Å on each side of the interface, and the same atoms of each slab alone, for up to three pairs of endings. The values are those of the pair with the highest work of separation less the cost of its two cuts, which is the potential's less what the bare slabs gain in DFT. That pair's bare substrate is then looked up in a table, made once beforehand, of the slabs that this library's calculations relaxed for the same cut of that face. The lowest in the same cell and on the same k-mesh is taken, unless one on another mesh, or in a smaller cell that tiles this one, is clearly lower. Any with more paired anions is passed over. The table's slab is run as it stands, in this cell and on this k-mesh, and here it's 0.24 J/m² lower than the search's own. So the work of separation, the substrate's bare levels and the dipole are that slab's. The bare film is the search's own, and may not be its lowest. The field that carries the joined cell's band edges to the interface is still fitted with the search's own slab. Band edges are those of the unstrained bulk crystals in HSE06, plus any spin–orbit shift, lined up by the atoms' potentials in each slab's middle, and followed to the interface along any field there. The spin–orbit shifts of Ga₂S₃ are from r²SCAN in VASP.", "check_against_measurements": {"summary": "The barriers were compared with published measurements on 249 pairs, whatever face was measured and with a pair's two barriers related by its measured gap, and were 0.45 eV off for electrons and 0.53 for holes (root mean square), with the largest misses on wide gaps. Their differences between two substrates under one metal beat predicting none, though for electrons only narrowly without the gaps of over 5 eV, but those between two metals on one substrate didn't: they were 0.44 eV off against 0.38, though 70% of those measured at 0.2 eV or more had the right sign. The works were compared with those of 62 pairs, mostly from liquid drops on ceramics or glass and then raised by 28% (the median by which the solid metals' calculated surface energies exceed their liquids' measured surface tensions), and were 0.76 J/m² too high on average, most of all on nitrides, SiC and diamond, and their differences were worse than predicting none (1.04 against 0.54 J/m²). The dipole is unchecked. Where two metals' barriers were calculated to differ by 0.65 eV or more, the measured difference was typically a third of that, so a ranking of metals is the calculation's, and may not hold in real contacts. The 25 electron barriers that were calculated at 0.6 eV or less, with 1.5 eV or more for holes, were 0.5 eV too low on average. About a fifth of the library was added after this comparison: most of its magnets, ordered alloys and semimetals, every crystal of over 24 atoms, and those with Pr, Nd or a noble gas. Eleven electron barriers with those metals, seven of them Cr's, were then 0.77 eV off, or 0.43 without Cr on BN, which was 2.2 eV too low. Three more were stopped unfinished.", "properties": {"electron barrier": {"bar": "missed, with an error in a change of substrate of 0.63 eV, against a bar of 0.40 and 1.31 for predicting no change", "least_change_taken_as_resolved": "0.65 eV"}, "hole barrier": {"bar": "missed, with an error in a change of substrate of 0.80 eV, against a bar of 0.40 and 1.71 for predicting no change", "least_change_taken_as_resolved": "0.8 eV"}}, "failed": {"a barrier's change between two metals on one substrate": "an error of 0.44 eV, against a bar of 0.40 and 0.38 for predicting no change", "work of separation": "an error in a change of 1.04 J/m², against a bar of 0.45 and 0.54 for predicting no change"}}, "known_limit": "Against measurements of liquid metals on crystals with a gap, this method's works of separation did worse than predicting no change. They are those of ideal, clean faces, and can be many times the measured ones, above all on diamond, SiC and nitrides. Our DFT code often warns that a k-mesh, which is shifted off Γ, lacks the crystal's symmetry. For 107 bulk crystals with that warning, the HSE06 gaps were within 0.1 eV of VASP's. Its effect on the slabs is untested.", "warnings": ["Nothing tests how far the two crystals would react in time, or whether this interface could be grown. Other faces, endings or oxygen contents can give very different values."], "caution": "Some of these results are doubtful; see the notes after them.", "substrate": {"formula": "Ga2S3", "space_group": "Cc", "lattice_lengths_A": [11.11, 6.403, 7.027], "face": "(010)", "cells_in_the_ending": 1, "outer_planes_before_relaxing": "GaS, GaS₂ at 2.1 Å (the cut goes through a plane of Ga₂S₃, and leaves it partly filled, with GaS)", "on_the_relaxed_bare_face": "each element's outermost atom lies at a depth of 0.0 Å for S and 0.9 Å for Ga", "hse06_gap_eV": 2.98, "r2scan_rvv10_gap_without_spin_orbit_coupling_eV": 2.33, "spin_orbit_coupling_included": true, "bare_ionisation_energy_eV": 7.06, "bare_electron_affinity_eV": 4.08}, "film": {"formula": "TiAl3", "space_group": "I4/mmm", "lattice_lengths_A": [3.816, 3.816, 8.548], "face": "(112)", "cells_in_the_ending": 1, "outer_planes_before_relaxing": "TiAl₃, TiAl₃ at 2.3 Å", "on_the_relaxed_bare_face": "each element's outermost atom lies at a depth of 0.0 Å for Al and 0.2 Å for Ti", "note": "The lattice lengths are the unstrained crystal's, and the bare levels the strained film's.", "bare_work_function_eV": 4.24}, "fit": "5 cells of TiAl₃(112) on 2 of Ga₂S₃(010), with [1-31] along [001], in 133.7 Å² and 240 atoms; the film is strained by +3.2% and −5.0% in the plane and +0.2% along its normal", "values": {"electron_barrier_eV": 1.33, "hole_barrier_eV": 1.65, "work_of_separation_J_per_m2": 0.63, "shortest_distance_across_A": 2.28, "interface_dipole_eV": -1.17}, "standard_errors": {}, "definitions": {"electron_barrier_eV": "The substrate's conduction edge less the Fermi level.", "hole_barrier_eV": "The Fermi level less the substrate's valence edge.", "work_of_separation_J_per_m2": "The energy to part the interface into two relaxed slabs, with the film still strained.", "shortest_distance_across_A": "The shortest distance between an atom of the substrate and one of the film.", "interface_dipole_eV": "How far joining raises the film's levels against the substrate's, from where a common vacuum level puts them."}, "search": ["the learned potential PET-MAD, with D3's dispersion, relaxed 32 placings, and has a work of separation of 0.91 J/m² for this one, against its own bare slabs", "Ga₂S₃ ends, before relaxing and in one cell of its face, in GaS, GaS₂ at 2.1 Å (the cut goes through a plane of Ga₂S₃, and leaves it partly filled, with GaS)", "TiAl₃ ends, before relaxing and in one cell of its face, in TiAl₃, TiAl₃ at 2.3 Å"], "other_endings": [], "bonding": "shortest distance across 2.28 Å (Al–S, the film's atom first); contacts within 1.17 times their covalent radii and 0.7 Å of both atoms' shortest: Al–S 3.7 per nm² at 2.28–2.55 Å, Ti–S 2.2 per nm² at 2.36–2.75 Å, Ti–Ga 1.5 per nm² at 2.51–2.61 Å, Al–Ga 2.2 per nm² at 2.69–2.78 Å", "structure": {"cell_A": [[7.027, 0.0, 0.0], [2.582, 19.029, 0.0], [0.0, 0.0, 48.0]], "symbols": "S Ga S S Ga Ga S S S Ga Ga S S S Ga Ga S S S Ga Ga S S S Ga Ga S S S Ga Ga S S S Ga Ga S S S Ga Ga S S S Ga Ga S S S Ga Ga S S S Ga Ga S S Ga S S Ga S S Ga Ga S S S Ga Ga S S S Ga Ga S S S Ga Ga S S S Ga Ga S S S Ga Ga S S S Ga Ga S S S Ga Ga S S S Ga Ga S S S Ga Ga S S S Ga Ga S S Ga S Ti Al Al Al Ti Al Al Al Ti Al Al Al Ti Al Al Al Ti Al Al Al Ti Al Al Al Ti Al Al Al Ti Al Al Al Ti Al Al Al Ti Al Al Al Ti Al Al Al Ti Al Al Al Ti Al Al Al Ti Al Al Al Ti Al Al Al Ti Al Al Al Ti Al Al Al Ti Al Al Al Ti Al Al Al Ti Al Al Al Ti Al Al Al Ti Al Al Al Ti Al Al Al Ti Al Al Al Ti Al Al Al Ti Al Al Al Ti Al Al Al Ti Al Al Al Ti Al Al Al Ti Al Al Al", "substrate_atoms": 120, "positions_from_the_learned_potential_A": [[0.89, 5.44, 7.14], [1.94, 6.64, 8.6], [5.5, 3.37, 9.09], [4.03, 6.88, 9.07], [7.47, 4.49, 9.17], [3.94, 4.86, 10.08], [3.99, 0.27, 10.23], [7.16, 6.65, 10.12], [2.15, 3.52, 10.23], [5.48, 1.75, 10.7], [6.75, 6.31, 12.32], [2.8, 8.15, 12.3], [7.0, 1.92, 12.22], [4.79, 5.05, 12.29], [6.02, 18.97, 12.37], [9.56, 19.03, 13.34], [1.26, 4.98, 13.41], [3.24, 1.9, 13.42], [6.37, 8.22, 13.53], [3.21, 6.23, 13.51], [2.54, 1.51, 15.46], [5.76, 3.45, 15.49], [3.91, 6.71, 15.54], [0.6, 0.25, 15.55], [0.65, 4.76, 15.65], [4.16, 4.76, 16.52], [4.12, 0.25, 16.62], [7.42, 6.71, 16.64], [2.25, 3.45, 16.68], [6.05, 1.51, 16.71], [6.7, 6.26, 18.66], [2.89, 8.21, 18.69], [6.78, 1.95, 18.74], [4.76, 5.01, 18.75], [3.51, 0.0, 18.85], [0.0, 0.0, 19.72], [1.25, 5.01, 19.82], [3.26, 1.95, 19.84], [6.41, 8.21, 19.88], [3.19, 6.26, 19.91], [2.52, 1.52, 21.87], [5.72, 3.55, 21.82], [3.83, 6.7, 21.98], [0.59, 0.27, 21.97], [7.64, 4.83, 22.06], [4.09, 4.74, 22.97], [4.1, 0.44, 23.24], [7.65, 6.69, 23.32], [2.18, 3.45, 23.08], [6.07, 1.63, 23.03], [6.09, 6.51, 24.8], [2.76, 8.36, 25.96], [6.83, 2.01, 25.07], [4.58, 5.0, 25.18], [6.27, 19.02, 25.52], [2.82, 18.98, 25.72], [3.81, 1.4, 27.39], [6.08, 8.29, 26.28], [2.54, 3.65, 27.18], [0.32, 0.74, 27.95], [2.18, 14.96, 7.14], [3.23, 16.16, 8.6], [6.79, 12.88, 9.09], [5.32, 16.39, 9.07], [8.76, 14.0, 9.17], [5.23, 14.37, 10.08], [5.28, 9.78, 10.23], [8.45, 16.17, 10.12], [3.44, 13.04, 10.23], [6.77, 11.27, 10.7], [8.04, 15.83, 12.32], [4.1, 17.67, 12.3], [8.29, 11.44, 12.22], [6.08, 14.57, 12.29], [4.73, 9.46, 12.37], [8.27, 9.51, 13.34], [2.55, 14.5, 13.41], [4.53, 11.41, 13.42], [7.66, 17.74, 13.53], [4.5, 15.75, 13.51], [3.83, 11.02, 15.46], [7.05, 12.96, 15.49], [5.2, 16.23, 15.54], [1.89, 9.76, 15.55], [1.94, 14.27, 15.65], [5.45, 14.27, 16.52], [5.41, 9.76, 16.62], [8.71, 16.23, 16.64], [3.54, 12.96, 16.68], [7.34, 11.02, 16.71], [7.99, 15.78, 18.66], [4.18, 17.72, 18.69], [8.07, 11.47, 18.74], [6.05, 14.52, 18.75], [4.8, 9.51, 18.85], [1.29, 9.51, 19.72], [2.54, 14.52, 19.82], [4.55, 11.47, 19.84], [7.7, 17.72, 19.88], [4.48, 15.78, 19.91], [3.75, 11.02, 21.83], [6.96, 13.02, 21.77], [5.23, 16.23, 21.93], [1.81, 9.75, 21.95], [8.92, 14.24, 22.0], [5.4, 14.28, 22.97], [5.25, 9.74, 23.06], [9.04, 16.21, 23.02], [3.48, 12.96, 23.05], [7.2, 11.06, 22.94], [7.61, 15.99, 24.6], [4.53, 17.63, 25.53], [8.03, 11.55, 24.92], [6.07, 14.59, 25.12], [4.42, 9.74, 25.28], [7.98, 9.6, 25.91], [4.74, 11.81, 25.97], [8.0, 17.61, 26.18], [3.14, 12.18, 27.43], [7.32, 10.77, 27.97], [8.91, 16.37, 40.75], [6.95, 18.14, 40.86], [6.24, 15.36, 40.83], [8.1, 13.57, 40.82], [5.32, 0.38, 38.55], [2.75, 17.53, 38.51], [2.01, 14.66, 38.53], [7.16, 16.53, 38.55], [7.33, 14.83, 36.26], [5.48, 16.74, 36.26], [8.08, 17.69, 36.25], [2.88, 15.78, 36.27], [6.43, 17.82, 33.97], [8.28, 15.92, 33.97], [3.85, 16.87, 33.96], [9.01, 18.76, 33.98], [9.15, 17.06, 31.69], [7.29, 18.94, 31.73], [6.59, 16.11, 31.68], [8.44, 14.18, 31.68], [4.89, 16.24, 29.44], [6.87, 14.46, 29.33], [2.35, 15.32, 29.37], [7.42, 17.21, 29.38], [2.63, 1.14, 40.75], [0.67, 2.92, 40.86], [6.98, 0.14, 40.83], [4.4, 17.37, 40.82], [1.62, 4.19, 38.55], [3.49, 2.3, 38.51], [5.34, 18.46, 38.53], [0.88, 1.31, 38.55], [3.63, 18.64, 36.26], [6.22, 1.51, 36.26], [1.79, 2.47, 36.25], [3.63, 0.55, 36.27], [7.17, 2.59, 33.97], [1.99, 0.69, 33.97], [4.59, 1.65, 33.96], [2.73, 3.54, 33.98], [2.9, 1.81, 31.62], [1.07, 3.76, 31.77], [0.31, 0.89, 31.66], [4.7, 17.97, 31.71], [5.53, 1.03, 29.45], [3.01, 17.99, 29.38], [3.0, 0.03, 29.34], [1.26, 2.2, 29.5], [2.26, 8.75, 40.75], [7.33, 10.53, 40.86], [6.61, 7.75, 40.83], [1.44, 5.96, 40.82], [8.27, 11.8, 38.55], [3.12, 9.92, 38.51], [2.38, 7.04, 38.53], [7.54, 8.92, 38.55], [7.7, 7.22, 36.26], [5.85, 9.12, 36.26], [1.42, 10.08, 36.25], [3.26, 8.16, 36.27], [6.8, 10.21, 33.97], [1.62, 8.31, 33.97], [4.22, 9.26, 33.96], [2.35, 11.15, 33.98], [2.5, 9.42, 31.7], [7.69, 11.32, 31.72], [6.92, 8.44, 31.76], [1.78, 6.59, 31.68], [5.32, 8.6, 29.34], [7.21, 6.74, 29.31], [2.76, 7.61, 29.3], [7.89, 9.39, 29.64], [5.96, 4.95, 40.75], [4.0, 6.73, 40.86], [3.29, 3.95, 40.83], [5.14, 2.15, 40.82], [4.95, 7.99, 38.55], [6.82, 6.11, 38.51], [6.08, 3.24, 38.53], [4.21, 5.11, 38.55], [4.37, 3.41, 36.26], [2.52, 5.32, 36.26], [5.12, 6.27, 36.25], [6.96, 4.36, 36.27], [3.47, 6.4, 33.97], [5.32, 4.5, 33.97], [0.89, 5.46, 33.96], [6.05, 7.35, 33.98], [6.23, 5.64, 31.7], [4.36, 7.51, 31.67], [3.65, 4.73, 31.71], [5.5, 2.77, 31.71], [1.95, 4.82, 29.48], [3.97, 3.17, 29.48], [6.48, 3.99, 29.4], [4.58, 5.84, 29.38], [5.58, 12.56, 40.75], [3.63, 14.34, 40.86], [2.91, 11.56, 40.83], [4.77, 9.76, 40.82], [4.57, 15.6, 38.55], [6.45, 13.72, 38.51], [5.71, 10.85, 38.53], [3.84, 12.73, 38.55], [4.0, 11.02, 36.26], [2.15, 12.93, 36.26], [4.75, 13.88, 36.25], [6.58, 11.97, 36.27], [3.1, 14.01, 33.97], [4.95, 12.11, 33.97], [7.55, 13.07, 33.96], [5.68, 14.96, 33.98], [5.87, 13.24, 31.65], [3.99, 15.15, 31.73], [3.3, 12.29, 31.66], [5.1, 10.33, 31.72], [8.62, 12.36, 29.4], [3.44, 10.43, 29.43], [5.83, 11.53, 29.52], [4.2, 13.59, 29.45]], "relaxed_positions_A": [[0.89, 5.44, 7.14], [1.94, 6.64, 8.6], [5.5, 3.37, 9.09], [4.03, 6.88, 9.07], [7.47, 4.49, 9.17], [3.94, 4.86, 10.08], [3.99, 0.27, 10.23], [7.16, 6.65, 10.12], [2.15, 3.52, 10.23], [5.48, 1.75, 10.7], [6.75, 6.31, 12.32], [2.8, 8.15, 12.3], [7.0, 1.92, 12.22], [4.79, 5.05, 12.29], [6.02, 18.97, 12.37], [9.56, 19.03, 13.34], [1.26, 4.98, 13.41], [3.24, 1.9, 13.42], [6.37, 8.22, 13.53], [3.21, 6.23, 13.51], [2.54, 1.51, 15.46], [5.76, 3.45, 15.49], [3.91, 6.71, 15.54], [0.6, 0.25, 15.55], [0.65, 4.76, 15.65], [4.16, 4.76, 16.52], [4.12, 0.25, 16.62], [7.42, 6.71, 16.64], [2.25, 3.45, 16.68], [6.05, 1.51, 16.71], [6.7, 6.26, 18.66], [2.89, 8.21, 18.69], [6.78, 1.95, 18.74], [4.76, 5.01, 18.75], [3.51, 0.0, 18.85], [0.0, 0.0, 19.72], [1.25, 5.01, 19.82], [3.26, 1.95, 19.84], [6.41, 8.21, 19.88], [3.19, 6.26, 19.91], [2.53, 1.53, 21.88], [5.73, 3.56, 21.82], [3.86, 6.72, 21.96], [0.58, 0.29, 21.96], [7.64, 4.83, 22.07], [4.11, 4.77, 22.99], [4.1, 0.46, 23.24], [7.67, 6.72, 23.27], [2.2, 3.47, 23.07], [6.06, 1.66, 23.04], [6.12, 6.55, 24.78], [2.75, 8.38, 25.93], [6.83, 2.04, 25.07], [4.6, 5.06, 25.18], [6.23, 19.05, 25.54], [2.8, 19.0, 25.71], [3.75, 1.4, 27.4], [6.09, 8.33, 26.25], [2.39, 3.62, 27.24], [0.29, 0.77, 27.97], [2.18, 14.96, 7.14], [3.23, 16.16, 8.6], [6.79, 12.88, 9.09], [5.32, 16.39, 9.07], [8.76, 14.0, 9.17], [5.23, 14.37, 10.08], [5.28, 9.78, 10.23], [8.45, 16.17, 10.12], [3.44, 13.04, 10.23], [6.77, 11.27, 10.7], [8.04, 15.83, 12.32], [4.1, 17.67, 12.3], [8.29, 11.44, 12.22], [6.08, 14.57, 12.29], [4.73, 9.46, 12.37], [8.27, 9.51, 13.34], [2.55, 14.5, 13.41], [4.53, 11.41, 13.42], [7.66, 17.74, 13.53], [4.5, 15.75, 13.51], [3.83, 11.02, 15.46], [7.05, 12.96, 15.49], [5.2, 16.23, 15.54], [1.89, 9.76, 15.55], [1.94, 14.27, 15.65], [5.45, 14.27, 16.52], [5.41, 9.76, 16.62], [8.71, 16.23, 16.64], [3.54, 12.96, 16.68], [7.34, 11.02, 16.71], [7.99, 15.78, 18.66], [4.18, 17.72, 18.69], [8.07, 11.47, 18.74], [6.05, 14.52, 18.75], [4.8, 9.51, 18.85], [1.29, 9.51, 19.72], [2.54, 14.52, 19.82], [4.55, 11.47, 19.84], [7.7, 17.72, 19.88], [4.48, 15.78, 19.91], [3.75, 11.03, 21.84], [6.96, 13.02, 21.75], [5.24, 16.24, 21.93], [1.81, 9.77, 21.94], [8.91, 14.24, 22.01], [5.4, 14.28, 22.97], [5.25, 9.77, 23.06], [9.02, 16.22, 22.99], [3.48, 12.98, 23.04], [7.18, 11.07, 22.95], [7.59, 16.03, 24.58], [4.5, 17.65, 25.47], [8.05, 11.58, 24.9], [6.07, 14.61, 25.1], [4.4, 9.77, 25.3], [7.97, 9.63, 25.89], [4.74, 11.84, 25.98], [7.98, 17.64, 26.13], [3.11, 12.21, 27.43], [7.35, 10.84, 27.96], [8.94, 16.33, 40.81], [6.98, 18.1, 40.92], [6.27, 15.32, 40.89], [8.13, 13.53, 40.88], [5.35, 0.34, 38.61], [2.78, 17.49, 38.57], [2.04, 14.61, 38.59], [7.19, 16.49, 38.61], [7.36, 14.79, 36.32], [5.51, 16.7, 36.32], [8.1, 17.65, 36.31], [2.91, 15.74, 36.33], [6.46, 17.78, 34.03], [8.3, 15.88, 34.03], [3.87, 16.83, 34.03], [9.04, 18.72, 34.04], [9.17, 17.02, 31.72], [7.33, 18.91, 31.77], [6.6, 16.05, 31.76], [8.48, 14.16, 31.72], [4.91, 16.21, 29.53], [6.92, 14.5, 29.4], [2.41, 15.3, 29.3], [7.43, 17.19, 29.52], [2.66, 1.1, 40.81], [0.7, 2.88, 40.92], [7.01, 0.1, 40.89], [4.43, 17.33, 40.88], [1.65, 4.15, 38.61], [3.52, 2.26, 38.57], [5.37, 18.42, 38.59], [0.91, 1.27, 38.61], [3.66, 18.6, 36.32], [6.25, 1.47, 36.32], [1.82, 2.43, 36.31], [3.66, 0.51, 36.33], [7.2, 2.55, 34.03], [2.02, 0.65, 34.03], [4.62, 1.61, 34.03], [2.76, 3.5, 34.04], [2.94, 1.78, 31.65], [1.08, 3.73, 31.81], [0.32, 0.84, 31.71], [4.74, 17.95, 31.75], [5.52, 1.04, 29.47], [3.06, 17.99, 29.36], [3.02, -0.01, 29.39], [1.31, 2.19, 29.54], [2.28, 8.71, 40.81], [7.35, 10.49, 40.92], [6.64, 7.71, 40.89], [1.47, 5.92, 40.88], [8.3, 11.76, 38.61], [3.15, 9.87, 38.57], [2.41, 7.0, 38.59], [7.56, 8.88, 38.61], [7.73, 7.18, 36.32], [5.88, 9.08, 36.32], [1.45, 10.04, 36.31], [3.28, 8.12, 36.33], [6.83, 10.17, 34.03], [1.65, 8.27, 34.03], [4.25, 9.22, 34.03], [2.38, 11.11, 34.04], [2.52, 9.39, 31.74], [7.73, 11.3, 31.77], [6.94, 8.39, 31.81], [1.8, 6.56, 31.72], [5.31, 8.57, 29.43], [7.2, 6.73, 29.31], [2.74, 7.62, 29.4], [7.86, 9.44, 29.68], [5.98, 4.91, 40.81], [4.03, 6.69, 40.92], [3.31, 3.91, 40.89], [5.17, 2.11, 40.88], [4.97, 7.95, 38.61], [6.85, 6.07, 38.57], [6.11, 3.2, 38.59], [4.24, 5.07, 38.61], [4.4, 3.37, 36.32], [2.55, 5.28, 36.32], [5.15, 6.23, 36.31], [6.98, 4.32, 36.33], [3.5, 6.36, 34.03], [5.35, 4.46, 34.03], [0.92, 5.41, 34.03], [6.08, 7.31, 34.04], [6.24, 5.61, 31.75], [4.37, 7.49, 31.75], [3.66, 4.68, 31.76], [5.53, 2.76, 31.76], [1.96, 4.81, 29.52], [3.98, 3.19, 29.48], [6.49, 3.96, 29.43], [4.58, 5.85, 29.47], [5.61, 12.52, 40.81], [3.65, 14.3, 40.92], [2.94, 11.52, 40.89], [4.8, 9.72, 40.88], [4.6, 15.56, 38.61], [6.48, 13.68, 38.57], [5.74, 10.81, 38.59], [3.86, 12.69, 38.61], [4.03, 10.98, 36.32], [2.18, 12.89, 36.32], [4.78, 13.84, 36.31], [6.61, 11.93, 36.33], [3.13, 13.97, 34.03], [4.98, 12.07, 34.03], [7.57, 13.03, 34.03], [5.71, 14.92, 34.04], [5.9, 13.22, 31.71], [4.01, 15.1, 31.77], [3.32, 12.24, 31.71], [5.12, 10.29, 31.78], [8.62, 12.31, 29.43], [3.46, 10.41, 29.4], [5.86, 11.46, 29.58], [4.25, 13.55, 29.51]], "largest_force_eV_per_A": 0.031}, "notes_on_the_results": {"warnings": ["Ga₂S₃'s bare levels, and so the dipole, are those of its partly filled plane, and may be far from a real surface's. So may the line-up, where the crystals hardly bond.", "The joined cell has rearranged, moving an atom of Ga in Ga₂S₃ by 2.4 Å, and another search could end elsewhere.", "The crystals have begun to react or mix, and the values include that. These atoms have lost at least half of their shortest bonds to their own crystal, and are bonded to the other: 2 Ga of Ga₂S₃ (from S to Ti) and 2 S of Ga₂S₃ (from Ga to Al).", "Alone, the slab of Ga₂S₃ has rearranged, moving an atom of S by 3.7 Å. Its bare levels are that slab's, and the work is measured against it.", "The method joins the film to the table's slab again only where under 0.5 J/m² of work is left, so this joined cell is the search's own, and may not be the lowest. A lower one would have a higher work, and could have another line-up and dipole.", "The comparison with measurements had each search's own bare slabs and joined cell, so it doesn't test a work that is found this way."]}, "run_times": ["structure search with the learned potential PET-MAD and D3 (240 atoms): 719 s on 16 vCPUs (AMD EPYC).", "r²SCAN+rVV10 potentials and edges of a bulk crystal in our DFT code (10 atoms): 16 s on 16 vCPUs (Intel Xeon).", "HSE06 band edges of a bulk crystal in our DFT code (10 atoms): 13 s on 16 vCPUs (AMD EPYC).", "r²SCAN+rVV10 relaxation of a slab in our DFT code, 3 runs (120 to 240 atoms): 103 to 770 s each on 16 vCPUs (AMD EPYC).", "r²SCAN+rVV10 single point of a slab in our DFT code (240 atoms): 342 s on 60 vCPUs (Intel Xeon).", "r²SCAN+rVV10 single point of a slab in our DFT code, 2 runs (120 atoms): 90 to 274 s each on 16 vCPUs (AMD EPYC, Intel Xeon).", "r²SCAN+rVV10 single point of the table's slab in our DFT code (120 atoms): 311 s on 16 vCPUs (Intel Xeon).", "HSE06 band edges of Ga₂S₃, at listed points and over the zone, in our DFT code (10 atoms): 22 s on 16 vCPUs (AMD EPYC)."]}